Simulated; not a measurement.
{"material": "Fm-3m NbC(100) on R-3m MgCN₂(01-12)", "family": "metals on semiconductors and insulators", "design": {"substrate": "MgCN2", "film": "NbC", "fit": 1}, "method": "One abrupt interface between two stoichiometric slabs in vacuum, at 0 K, with the film strained to the substrate. Indices are on the axes of each space group's standard setting. Each crystal was relaxed beforehand in r²SCAN+rVV10 in VASP. The learned potential PET-MAD ranked its faces and endings, and with D3 chose the arrangement, and but for magnetic metals and some other magnets set the film's thinning and inner displacements and each slab's far face, which DFT holds as they are. r²SCAN+rVV10 in our DFT code (PAW, 480 eV, dipole correction) relaxed up to 6 Å on each side of the interface, and the same atoms of each slab alone, for up to three pairs of endings. The values are those of the pair with the highest work of separation less the cost of its two cuts, which is the potential's less what the bare slabs gain in DFT. Band edges are those of the unstrained bulk crystals in HSE06, plus any spin–orbit shift from r²SCAN in VASP, lined up by the atoms' potentials in each slab's middle, and followed to the interface along any field there.", "check_against_measurements": {"summary": "The barriers were compared with published measurements on 249 pairs, whatever face was measured and with a pair's two barriers related by its measured gap, and were 0.45 eV off for electrons and 0.53 for holes (root mean square), with the largest misses on wide gaps. Their differences between two substrates under one metal beat predicting none, though for electrons only narrowly without the gaps of over 5 eV, but those between two metals on one substrate didn't: they were 0.44 eV off against 0.38, though 70% of those measured at 0.2 eV or more had the right sign. The works were compared with those of 62 pairs, mostly from liquid drops on ceramics or glass and then raised by 28% (the median by which the solid metals' calculated surface energies exceed their liquids' measured surface tensions), and were 0.76 J/m² too high on average, most of all on nitrides, SiC and diamond, and their differences were worse than predicting none (1.04 against 0.54 J/m²). The dipole is unchecked. Where two metals' barriers were calculated to differ by 0.65 eV or more, the measured difference was typically a third of that, so a ranking of metals is the calculation's, and may not hold in real contacts. The 25 electron barriers that were calculated at 0.6 eV or less, with 1.5 eV or more for holes, were 0.5 eV too low on average. About a fifth of the library was added after this comparison: most of its magnets, ordered alloys and semimetals, every crystal of over 24 atoms, and those with Pr, Nd or a noble gas. Eleven electron barriers with those metals, seven of them Cr's, were then 0.77 eV off, or 0.43 without Cr on BN, which was 2.2 eV too low. Three more were stopped unfinished.", "properties": {"electron barrier": {"bar": "missed, with an error in a change of substrate of 0.63 eV, against a bar of 0.40 and 1.31 for predicting no change", "least_change_taken_as_resolved": "0.65 eV"}, "hole barrier": {"bar": "missed, with an error in a change of substrate of 0.80 eV, against a bar of 0.40 and 1.71 for predicting no change", "least_change_taken_as_resolved": "0.8 eV"}}, "failed": {"a barrier's change between two metals on one substrate": "an error of 0.44 eV, against a bar of 0.40 and 0.38 for predicting no change", "work of separation": "an error in a change of 1.04 J/m², against a bar of 0.45 and 0.54 for predicting no change"}}, "warnings": ["Nothing tests how far the two crystals would react in time, or whether this interface could be grown. Other faces, endings or oxygen contents can give very different values."], "caution": "Some of these results are doubtful; see the notes after them.", "substrate": {"formula": "MgCN2", "space_group": "R-3m", "lattice_lengths_A": [3.243, 3.243, 14.116], "face": "(01-12)", "cells_in_the_ending": 1, "outer_planes_before_relaxing": "N, MgC at 0.5 Å, N at 0.9 Å, N at 2.6 Å", "on_the_relaxed_bare_face": "each element's outermost atom lies at a depth of 0.0 Å for N, 0.3 Å for C and 0.5 Å for Mg", "hse06_gap_eV": 5.03, "r2scan_rvv10_gap_without_spin_orbit_coupling_eV": 4.21, "spin_orbit_coupling_included": false, "bare_ionisation_energy_eV": 6.16, "bare_electron_affinity_eV": 1.13}, "film": {"formula": "NbC", "space_group": "Fm-3m", "lattice_lengths_A": [4.475, 4.475, 4.475], "face": "(100)", "cells_in_the_ending": 1, "outer_planes_before_relaxing": "NbC, NbC at 2.2 Å", "on_the_relaxed_bare_face": "each element's outermost atom lies at a depth of 0.0 Å for C and 0.2 Å for Nb", "note": "The lattice lengths are the unstrained crystal's, and the bare levels the strained film's.", "bare_work_function_eV": 3.73}, "fit": "5 cells of NbC(100) on 3 of MgCN₂(01-12), with [011] along [2-1-10], in 49.3 Å² and 144 atoms; the film is strained by +2.5% and −4.0% in the plane and +0.5% along its normal", "values": {"electron_barrier_eV": 2.0, "hole_barrier_eV": 3.02, "work_of_separation_J_per_m2": 0.94, "shortest_distance_across_A": 2.41, "interface_dipole_eV": 0.59}, "standard_errors": {}, "definitions": {"electron_barrier_eV": "The substrate's conduction edge less the Fermi level.", "hole_barrier_eV": "The Fermi level less the substrate's valence edge.", "work_of_separation_J_per_m2": "The energy to part the interface into two relaxed slabs, with the film still strained.", "shortest_distance_across_A": "The shortest distance between an atom of the substrate and one of the film.", "interface_dipole_eV": "How far joining raises the film's levels against the substrate's, from where a common vacuum level puts them."}, "search": ["the learned potential PET-MAD, with D3's dispersion, relaxed 32 placings, and has a work of separation of 1.04 J/m² for this one", "MgCN₂ ends, before relaxing and in one cell of its face, in N, MgC at 0.5 Å, N at 0.9 Å, N at 2.6 Å", "NbC ends, before relaxing and in one cell of its face, in NbC, NbC at 2.2 Å"], "other_endings": [], "bonding": "shortest distance across 2.41 Å (Nb–N, the film's atom first); contacts within 1.17 times their covalent radii and 0.7 Å of both atoms' shortest: Nb–N 6.1 per nm² at 2.41–2.61 Å, C–Mg 2.0 per nm² at 2.43 Å", "structure": {"cell_A": [[3.243, 0.0, 0.0], [0.0, 15.193, 0.0], [0.0, 0.0, 43.2]], "symbols": "N Mg C N N Mg C N N Mg C N N Mg C N N Mg C N N Mg C N N Mg C N N Mg C N N Mg C N N Mg C N N Mg C N N Mg C N N Mg C N N Mg C N N Mg C N N Mg C N N Mg C N N Mg C N N Mg C N N Mg C N N Mg C N Nb C Nb C Nb C Nb C Nb C Nb C Nb C Nb C Nb C Nb C Nb C Nb C Nb C Nb C Nb C Nb C Nb C Nb C Nb C Nb C Nb C Nb C Nb C Nb C Nb C Nb C Nb C Nb C Nb C Nb C", "substrate_atoms": 84, "positions_from_the_learned_potential_A": [[1.62, 2.48, 6.58], [3.24, 3.78, 7.02], [1.62, 1.31, 6.9], [1.62, 0.13, 7.27], [3.24, 3.56, 9.15], [1.62, 4.95, 9.51], [3.24, 2.41, 9.56], [3.24, 1.26, 9.97], [1.62, 4.58, 11.69], [0.0, 0.91, 12.15], [1.62, 3.44, 12.15], [1.62, 2.3, 12.6], [3.24, 0.56, 14.3], [1.62, 1.95, 14.76], [3.24, 4.48, 14.76], [0.0, 3.34, 15.21], [1.62, 1.59, 16.91], [0.0, 2.99, 17.37], [1.62, 0.46, 17.37], [1.62, 4.38, 17.82], [0.0, 2.72, 19.63], [1.62, 4.09, 19.95], [0.0, 1.55, 19.96], [0.0, 0.38, 20.29], [1.62, 3.6, 22.71], [0.0, 15.17, 22.38], [1.62, 2.39, 22.85], [1.62, 1.17, 22.98], [1.62, 7.54, 6.58], [3.24, 8.85, 7.02], [1.62, 6.38, 6.9], [1.62, 5.2, 7.27], [3.24, 8.62, 9.15], [1.62, 10.01, 9.51], [3.24, 7.47, 9.56], [3.24, 6.33, 9.97], [1.62, 9.65, 11.69], [0.0, 5.98, 12.15], [1.62, 8.51, 12.15], [1.62, 7.37, 12.6], [3.24, 5.62, 14.3], [1.62, 7.01, 14.76], [3.24, 9.55, 14.76], [0.0, 8.41, 15.21], [1.62, 6.66, 16.91], [0.0, 8.05, 17.37], [1.62, 5.52, 17.37], [1.62, 9.45, 17.82], [0.0, 7.68, 19.7], [1.62, 9.13, 20.0], [0.0, 6.54, 20.15], [0.0, 5.4, 20.6], [1.62, 8.89, 22.52], [3.24, 5.09, 22.81], [1.62, 7.69, 22.79], [1.62, 6.5, 23.07], [1.62, 12.61, 6.58], [3.24, 13.91, 7.02], [1.62, 11.44, 6.9], [1.62, 10.26, 7.27], [3.24, 13.68, 9.15], [1.62, 15.07, 9.51], [3.24, 12.54, 9.56], [3.24, 11.39, 9.97], [1.62, 14.71, 11.69], [0.0, 11.04, 12.15], [1.62, 13.57, 12.15], [1.62, 12.43, 12.6], [3.24, 10.68, 14.3], [1.62, 12.08, 14.76], [3.24, 14.61, 14.76], [0.0, 13.47, 15.21], [1.62, 11.72, 16.91], [0.0, 13.12, 17.37], [1.62, 10.58, 17.37], [1.62, 14.51, 17.82], [0.0, 12.71, 19.51], [1.62, 14.16, 19.85], [0.0, 11.61, 20.01], [0.0, 10.49, 20.52], [1.62, 13.87, 21.92], [0.0, 10.32, 22.72], [1.62, 12.78, 22.46], [1.62, 11.7, 23.03], [0.0, 7.96, 36.4], [1.62, 9.48, 36.62], [1.62, 9.47, 34.28], [0.0, 7.96, 34.33], [3.24, 7.96, 32.07], [1.62, 9.48, 32.07], [1.62, 9.49, 29.8], [3.24, 7.96, 29.87], [3.24, 7.91, 27.64], [1.62, 9.47, 27.6], [1.62, 9.43, 25.55], [3.24, 7.95, 25.34], [0.0, 4.92, 36.4], [1.62, 6.44, 36.62], [1.62, 6.44, 34.28], [0.0, 4.92, 34.33], [3.24, 4.92, 32.07], [1.62, 6.44, 32.07], [1.62, 6.43, 29.8], [3.24, 4.91, 29.84], [3.24, 4.94, 27.59], [1.62, 6.43, 27.59], [1.62, 6.45, 25.44], [3.24, 4.92, 25.25], [0.0, 1.88, 36.4], [1.62, 3.4, 36.62], [1.62, 3.4, 34.28], [0.0, 1.88, 34.33], [3.24, 1.88, 32.07], [1.62, 3.4, 32.07], [1.62, 3.39, 29.78], [3.24, 1.87, 29.85], [3.24, 1.85, 27.6], [1.62, 3.4, 27.58], [1.62, 3.43, 25.5], [3.24, 1.93, 25.34], [0.0, 14.04, 36.4], [1.62, 0.36, 36.62], [1.62, 0.36, 34.28], [0.0, 14.03, 34.33], [3.24, 14.03, 32.07], [1.62, 0.36, 32.07], [1.62, 0.35, 29.76], [3.24, 14.03, 29.79], [3.24, 14.03, 27.48], [1.62, 0.36, 27.51], [1.62, 0.4, 25.37], [0.0, 14.04, 25.09], [0.0, 11.0, 36.4], [1.62, 12.51, 36.62], [1.62, 12.51, 34.28], [0.0, 10.99, 34.33], [3.24, 10.99, 32.07], [1.62, 12.51, 32.07], [1.62, 12.52, 29.76], [3.24, 11.0, 29.84], [0.0, 11.03, 27.59], [1.62, 12.52, 27.51], [1.62, 12.48, 25.36], [3.24, 10.92, 25.29]], "relaxed_positions_A": [[1.62, 2.48, 6.58], [3.24, 3.78, 7.02], [1.62, 1.31, 6.9], [1.62, 0.13, 7.27], [3.24, 3.56, 9.15], [1.62, 4.95, 9.51], [3.24, 2.41, 9.56], [3.24, 1.26, 9.97], [1.62, 4.58, 11.69], [0.0, 0.91, 12.15], [1.62, 3.44, 12.15], [1.62, 2.3, 12.6], [3.24, 0.56, 14.3], [1.62, 1.95, 14.76], [3.24, 4.48, 14.76], [0.0, 3.34, 15.21], [1.62, 1.59, 16.91], [0.0, 2.99, 17.37], [1.62, 0.46, 17.37], [1.62, 4.38, 17.82], [-0.0, 2.71, 19.57], [1.62, 4.06, 20.03], [-0.0, 1.53, 19.92], [-0.0, 0.36, 20.26], [1.62, 3.66, 22.4], [-0.0, 15.18, 22.43], [1.62, 2.44, 22.62], [1.62, 1.25, 22.86], [1.62, 7.54, 6.58], [3.24, 8.85, 7.02], [1.62, 6.38, 6.9], [1.62, 5.2, 7.27], [3.24, 8.62, 9.15], [1.62, 10.01, 9.51], [3.24, 7.47, 9.56], [3.24, 6.33, 9.97], [1.62, 9.65, 11.69], [0.0, 5.98, 12.15], [1.62, 8.51, 12.15], [1.62, 7.37, 12.6], [3.24, 5.62, 14.3], [1.62, 7.01, 14.76], [3.24, 9.55, 14.76], [0.0, 8.41, 15.21], [1.62, 6.66, 16.91], [0.0, 8.05, 17.37], [1.62, 5.52, 17.37], [1.62, 9.45, 17.82], [-0.0, 7.7, 19.62], [1.62, 9.11, 20.05], [0.0, 6.56, 20.07], [-0.0, 5.42, 20.52], [1.62, 8.89, 22.38], [3.24, 5.1, 22.75], [1.62, 7.7, 22.67], [1.62, 6.52, 22.97], [1.62, 12.61, 6.58], [3.24, 13.91, 7.02], [1.62, 11.44, 6.9], [1.62, 10.26, 7.27], [3.24, 13.68, 9.15], [1.62, 15.07, 9.51], [3.24, 12.54, 9.56], [3.24, 11.39, 9.97], [1.62, 14.71, 11.69], [0.0, 11.04, 12.15], [1.62, 13.57, 12.15], [1.62, 12.43, 12.6], [3.24, 10.68, 14.3], [1.62, 12.08, 14.76], [3.24, 14.61, 14.76], [0.0, 13.47, 15.21], [1.62, 11.72, 16.91], [0.0, 13.12, 17.37], [1.62, 10.58, 17.37], [1.62, 14.51, 17.82], [-0.0, 12.73, 19.48], [1.62, 14.17, 19.88], [-0.0, 11.61, 19.97], [-0.0, 10.49, 20.46], [1.62, 13.9, 21.93], [-0.0, 10.33, 22.67], [1.62, 12.78, 22.42], [1.62, 11.69, 22.93], [0.0, 7.97, 36.33], [1.62, 9.49, 36.55], [1.62, 9.49, 34.2], [0.0, 7.97, 34.25], [3.24, 7.97, 32.0], [1.62, 9.49, 32.0], [1.62, 9.49, 29.73], [3.24, 7.97, 29.79], [3.24, 7.93, 27.57], [1.62, 9.48, 27.53], [1.62, 9.43, 25.47], [3.24, 7.97, 25.28], [0.0, 4.93, 36.33], [1.62, 6.45, 36.55], [1.62, 6.45, 34.2], [0.0, 4.93, 34.25], [3.24, 4.93, 32.0], [1.62, 6.45, 32.0], [1.62, 6.45, 29.72], [3.24, 4.93, 29.78], [3.24, 4.96, 27.54], [1.62, 6.44, 27.53], [1.62, 6.46, 25.39], [3.24, 4.93, 25.17], [0.0, 1.89, 36.33], [1.62, 3.41, 36.55], [1.62, 3.41, 34.2], [0.0, 1.89, 34.25], [3.24, 1.89, 32.0], [1.62, 3.41, 32.0], [1.62, 3.4, 29.72], [3.24, 1.89, 29.78], [3.24, 1.88, 27.55], [1.62, 3.42, 27.51], [1.62, 3.45, 25.44], [3.24, 1.93, 25.31], [0.0, 14.05, 36.33], [1.62, 0.37, 36.55], [1.62, 0.37, 34.2], [0.0, 14.05, 34.25], [3.24, 14.05, 32.0], [1.62, 0.37, 32.0], [1.62, 0.38, 29.7], [3.24, 14.05, 29.74], [3.24, 14.04, 27.46], [1.62, 0.37, 27.46], [1.62, 0.43, 25.34], [-0.0, 14.06, 25.07], [0.0, 11.01, 36.33], [1.62, 12.53, 36.55], [1.62, 12.53, 34.2], [0.0, 11.01, 34.25], [3.24, 11.01, 32.0], [1.62, 12.53, 32.0], [1.62, 12.53, 29.68], [3.24, 11.01, 29.77], [-0.0, 11.04, 27.53], [1.62, 12.53, 27.46], [1.62, 12.48, 25.32], [3.24, 10.95, 25.24]], "largest_force_eV_per_A": 0.171}, "notes_on_the_results": {"known_limit": "Against measurements of liquid metals on crystals with a gap, this method's works of separation did worse than predicting no change. They are those of ideal, clean faces, and can be many times the measured ones, above all on diamond, SiC and nitrides. Our DFT code often warns that a k-mesh, which is shifted off Γ, lacks the crystal's symmetry. For 107 bulk crystals with that warning, the HSE06 gaps were within 0.1 eV of VASP's. Its effect on the slabs is untested. "}, "run_times": ["structure search with the learned potential PET-MAD and D3 (144 atoms): 498 s on 16 vCPUs (AMD EPYC).", "r²SCAN+rVV10 potentials and edges of a bulk crystal in our DFT code (4 atoms): 4 s on 16 vCPUs (AMD EPYC).", "HSE06 band edges of a bulk crystal in our DFT code (4 atoms): 6 s on 16 vCPUs (AMD EPYC).", "r²SCAN+rVV10 relaxation of a slab in our DFT code, 3 runs (60 to 144 atoms): 78 to 874 s each on 16 vCPUs (AMD EPYC, Intel Xeon).", "r²SCAN+rVV10 single point of a slab in our DFT code, 3 runs (60 to 144 atoms): 42 to 137 s each on 16 vCPUs (AMD EPYC)."]}